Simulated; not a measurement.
{"formula": "Bi24O33(AsO4)2", "space_group": "P222", "property": "band gap", "method": {"name": "HSE06, without phonons or spin–orbit coupling, but for the values that name the coupling", "program": "dft", "known_error": "In our tests on 56 compounds of Tl, Pb or Bi, HSE06 without spin–orbit coupling missed the measured gap by 0.5 eV on average, and was usually too wide."}, "notes": ["Whether the gap is direct is left open, since the calculated cell is nearly 2 copies of a smaller one, whose bands it folds together.", "The change that spin–orbit coupling makes to the gap is from HSE06 made self-consistent with it.", "HSE06's band edges weren't searched for again with the coupling, so its gap with that may really be narrower.", "In our tests on 16 gaps under 4 eV, HSE06 with the coupling was 0.2 eV narrower than measured on average, and it can be 1 eV narrower in an ionic crystal."], "caution": "The crystal's structure or ground state is in some doubt; see the notes after the results.", "values": {"band_gap_eV": 2.77, "gap_type": null, "least_direct_gap_eV": null, "band_gap_with_spin_orbit_eV": 2.42}, "structure": {"cell": {"a": 10.276, "b": 10.271, "c": 10.32}, "sites": [["Bi", "4u", 0.0292, 0.3195, 0.8237], ["Bi", "4u", 0.1758, 0.0282, 0.6765], ["Bi", "4u", 0.1785, 0.3239, 0.4714], ["Bi", "4u", 0.322, 0.481, 0.1693], ["Bi", "4u", 0.3363, 0.1662, 0.9809], ["Bi", "4u", 0.4734, 0.1786, 0.3217], ["As", "1a", 0, 0, 0], ["As", "1h", 0.5, 0.5, 0.5], ["O", "1b", 0.5, 0, 0], ["O", "4u", 0.0082, 0.2561, 0.3656], ["O", "4u", 0.0937, 0.0948, 0.0977], ["O", "4u", 0.1339, 0.4915, 0.7582], ["O", "4u", 0.2031, 0.2003, 0.7959], ["O", "4u", 0.2448, 0.1353, 0.5074], ["O", "4u", 0.2631, 0.369, 0.0038], ["O", "4u", 0.2992, 0.3001, 0.2985], ["O", "4u", 0.3645, 0.0083, 0.2602], ["O", "4u", 0.4041, 0.403, 0.5934], ["O", "4u", 0.4963, 0.248, 0.8673]], "relaxed_in": "r²SCAN", "starting_structure": "a guess, made by putting other elements into another crystal's structure, and relaxing or resizing it with learned potentials"}, "ground_state": {"method": "r²SCAN", "program": "dft", "energy_above_hull_meV_per_atom": 3, "band_gap_eV": 2.12, "band_gap_with_spin_orbit_eV": 1.81, "magnetic_order": "none"}, "notes_on_the_results": {"notes": ["The remaining notes are on the crystal's structure and ground state.", "The ground state's band edges weren't searched for again with spin–orbit coupling, so its gap with that may be too wide."]}, "run_times": {"this_property": ["HSE06 single point with band energies, 2 runs (67 atoms, 4 k-points): 32 s (bands at 2 k-points) and 46 s (bands at 5 k-points) on 32 vCPUs (AMD EPYC).", "HSE06+SOC single point with band energies (67 atoms, 4 k-points, bands at 2 k-points): 13 min on 32 vCPUs (Intel Xeon).", "Together these used 7.5 vCPU-hours."]}}